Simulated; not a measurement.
{"formula": "Sr2YZn6", "space_group": "P6/mmm", "property": "plasma frequency and Fermi velocity", "method": {"name": "r²SCAN", "program": "The DFT code and BoltzTraP2 26.3.1", "known_error": "In our tests on 28 metals, its plasma frequencies missed the measured ones by 13% in the median and were mostly too high, most of all in the magnets Fe and FeSn, at 1.7 and 2.6 times the measured."}, "notes": ["BoltzTraP2 interpolated the bands from 1464 irreducible k-points. The sums over the Fermi surface are at 300 K, without spin–orbit coupling. The plasma frequency is Drude's, unscreened. All electrons are taken to have one mean free path λ, which isn't calculated. Correlations that make electrons heavier are left out."], "values": {"plasma_frequency_eV": 4.94, "rms_fermi_velocity_1e5_m_per_s": 5.52, "resistivity_times_mean_free_path_1e-16_ohm_m2": 12.3, "lowest_plasma_frequency_eV": 4.67, "highest_plasma_frequency_eV": 5.44, "resistivity_times_mean_free_path_along_best_axis_1e-16_ohm_m2": 10.0, "resistivity_times_mean_free_path_along_worst_axis_1e-16_ohm_m2": 13.9}, "structure": {"cell": {"a": 7.782, "c": 3.943}, "sites": [["Sr", "2c", "1/3", "2/3", 0], ["Y", "1a", 0, 0, 0], ["Zn", "6k", 0.3272, 0, 0.5]], "relaxed_in": "r²SCAN", "starting_structure": "a guess, made by putting other elements into a known structure and scaling its cell"}, "ground_state": {"method": "r²SCAN", "program": "dft", "energy_above_hull_meV_per_atom": 65, "magnetic_order": "none"}, "notes_on_the_results": {"notes": ["The plasma frequency is 4.67 eV in the ab plane and 5.44 along c, with a root mean square of 4.94. On their own k-mesh, these sums have 0.70 states per eV and atom at the Fermi level.", "The resistivity times λ is 13.9 × 10⁻¹⁶ Ω m² in the ab plane and 10.0 along c, with a harmonic mean of 12.3."]}, "run_times": {"this_property": ["r²SCAN single point with band energies (9 atoms, 250 k-points, bands at 49 k-points): 15 s on 4 vCPUs (AMD EPYC).", "r²SCAN single point with band energies, 8 runs (9 atoms, 250 k-points): from 9 s (bands at 108 k-points) to 30 s (bands at 1,464 k-points) on 16 vCPUs, summing to 1.9 min.", "BoltzTraP2, band interpolation and Boltzmann transport, 5 runs (9 atoms, 8 bands): from 10 s (228 irreducible k-points) to 30 s (1,464 irreducible k-points) on 4 vCPUs (AMD EPYC), summing to 78 s.", "Together these used 36 vCPU-minutes."]}}